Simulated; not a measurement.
{"property": "local vibrational modes of a defect", "host": "α-Al₂O₃", "formula": "Al2O3", "defect": "C on a site of Al", "symbol": "C_Al", "charge": "+1", "space_group_of_the_host": "R-3c", "series": ["Local modes of an atom on a site of Al in α-Al₂O₃", "Local modes of C_Al in α-Al₂O₃, by charge", "Local modes of C_Al(+1) across hosts"], "method": "Every value is calculated by DFT, and not measured, in the plane-wave PAW program VASP 6.6.1, and is in the meta-GGA r²SCAN unless it's under another method's name. The cell has 80 sites, on the lattice of r²SCAN in our DFT code, with one mean-value k-point, a cutoff of 500 eV and the PAW files Al, C_GW_new and O_GW_new. Its charge has a uniform background, and its forces no correction for that. Each run began with a rough one in PBEsol, from neutral atoms, whose mismatch in charge can set off a BRMIX warning there. The form and spin that it starts from were the lowest at this charge in HSE06, in a search of many sites, shapes and spins in our DFT code, on an earlier build, in which this charge is stable for some Fermi levels. That leaves out states whose carrier spreads into the host's bands. Such a search misses a lower form in about 4% of cases. r²SCAN relaxed that start, and moved the light atom (C#1) by ±0.02 Å along three axes. The other force constants began as the perfect supercell's in r²SCAN, with guessed springs for new bonds. Those that a local mode needs were then calculated, by further moves along it, until at least 95% of it lay along calculated moves. That analysis is by our own code. To compare methods, the screened hybrid HSE06 and the GGAs PBEsol and RPBE were each set to relax the defect in that cell, and to move it there along the highest of those modes, up to three (only the highest of a degenerate set), allowing for a small change in their shape. All keep that one lattice. Each method's own would change its values. There is no dispersion term, spin–orbit coupling, temperature or zero-point expansion of the lattice.", "lab_check": "For modes of heavier atoms, r²SCAN passed a check against 45 measured lines in semiconductors, with none in an oxide. It found no mode for one. Its harmonic values of the rest were 2.0% off on average and 9% at worst, and its changes between defects in one host were 8% off, with the right sign in 269 of the 270 that were over 3%. HSE06 was about 2% off, and PBEsol and RPBE 3 to 4% too low. Over both H and heavier atoms, 45 isotope shifts were 4.6% off. Most of the measured lines were read in abstracts, reviews and tables, and no mode in a gap of the host's bands was among them.", "known_error": "In 95 defects in oxides, nitrides and other crystals with wide gaps, a cell of about twice this size changed local modes by 0.5% on average and 2.6% at most, but for one that relaxed otherwise. A 2×2×2 k-mesh changed those of about 120 defects by 0.2% on average and 3% at most. Harder PAW files at 950 eV changed 115 defects' modes by 0.5% on average and 7% at most. Moving every atom changed three defects' by at most 0.2%. A mode near a band's edge can count as local in one cell and not in another, and one can be missed if it's weakly localised, above all in a gap, or if it lies mostly on a displaced neighbour. Under 1,000 cm⁻¹ HSE06's values, which come from its forces, are now and then rough. ", "definitions": "A local mode here lies outside the perfect crystal's phonon bands (over 1% above their top, or in a gap and 2.5% clear of them), and has at least 30% of its kinetic energy on the light atoms and their neighbours. The defect's other atoms may have modes of their own, which are given apart, and only where they were calculated and lie over 2% above the bands. The point group is that of the atoms within about 3 Å of the defect, to 0.05 Å. Modes that it makes degenerate are given as one, at their mean, since the cell's shape and its k-points can split them, and can lower the point group too. Wavenumbers are harmonic unless they're called anharmonic, and are for each element's commonest isotope. Whether a mode shows in infrared absorption or Raman scattering isn't calculated. A light atom's force constants and own wavenumbers are with every other atom held, along its three principal axes, and aren't lines of a spectrum. Its quartiles are those of the wavenumbers among which its kinetic energy along that axis is shared once all atoms move. Inside the host's bands these are rough, since they rest mostly on the perfect crystal's force constants, and are no sharp lines. A small v is a vacancy.", "structure_in_r²SCAN": {"shape": "One C lies 0.84 Å from a 6-fold site of Al, with 3 O at 1.30 Å.", "point_group": "C3", "atoms_Å": {"C#1": "0.000 0.000 0.000", "O#2": "-0.642 1.127 0.026", "O#3": "1.298 -0.008 0.026", "O#4": "-0.656 -1.121 0.027"}, "largest_force_left_eV/Å": 0.009}, "electrons_in_r²SCAN": {"net_spin_μB": 0, "least_gap_within_one_spin_at_the_k_point_eV": 4.3, "energies_of_other_net_spins_above_it_unrelaxed_eV": {"2 μB": 4.85}}, "top_of_the_host's_phonon_bands_in_r²SCAN": "877 cm⁻¹, from the force constants of a perfect cell of 190 sites. Those lack the long-range field of the longest longitudinal optical waves, which may lie higher, or in a gap. Without that field a gap among the optical bands can also close, and a mode in it then isn't listed.", "local_modes": [{"r²SCAN_wavenumber_cm⁻¹": 1398, "degeneracy": 2, "split_in_this_cell_into_cm⁻¹": [1400, 1396], "lies": "59% above the host's phonon bands", "shares_of_its_kinetic_energy": {"C#1": 0.75, "O#2": 0.07, "O#3": 0.07, "O#4": 0.07}, "isotopes_in_r²SCAN": [{"change": "¹³C in place of ¹²C at C#1", "wavenumber_cm⁻¹": 1357, "shift_cm⁻¹": -41.0}], "by_method_cm⁻¹": {"r²SCAN": 1400, "HSE06": 1442, "PBEsol": 1390, "RPBE": 1375}, "methods'_range_as_%_of_their_mean": 4.8}, {"r²SCAN_wavenumber_cm⁻¹": 1044, "degeneracy": 1, "lies": "19% above the host's phonon bands", "motion": "It's mostly a motion of other atoms, with under a tenth of its kinetic energy on C#1.", "shares_of_its_kinetic_energy": {"O#2": 0.33, "O#4": 0.33, "O#3": 0.33}, "moves_for_a_longest_of_1": {"O#2": "-0.51 0.86 0.04", "O#3": "1.00 0.01 0.04", "O#4": "-0.48 -0.87 0.04"}, "changes_of_bonds_with_those_moves": {"C#1–O#2": 0.99, "C#1–O#3": 1.0, "C#1–O#4": 1.01}, "by_method_cm⁻¹": {"r²SCAN": 1044, "HSE06": 1074, "PBEsol": 1030, "RPBE": 1024}, "methods'_range_as_%_of_their_mean": 4.8}], "light_atoms_in_r²SCAN": [{"atom": "C#1", "neighbours_Å": {"O#2": 1.298, "O#3": 1.299, "O#4": 1.299}, "principal_axes": [{"axis": "0.55 -0.83 0.00", "force_constant_eV/Å²": 67.0, "own_wavenumber_cm⁻¹": 1233, "quartiles_cm⁻¹": [1400, 1400, 1400]}, {"axis": "-0.83 -0.55 0.00", "force_constant_eV/Å²": 66.8, "own_wavenumber_cm⁻¹": 1230, "quartiles_cm⁻¹": [1400, 1400, 1400]}, {"axis": "0.00 0.00 1.00", "force_constant_eV/Å²": 22.8, "own_wavenumber_cm⁻¹": 719, "quartiles_cm⁻¹": [600, 800, 830]}]}], "bonds_by_method_Å": {"mean from C#1 to O#2, O#3 and O#4": {"r²SCAN": 1.298, "HSE06": 1.292, "PBEsol": 1.302, "RPBE": 1.306}}, "host_crystal": {"primitive_cell_Å": ["-4.7596 0.0000 0.0000", "2.3798 -4.1219 0.0000", "-2.3798 1.3740 4.3321"], "supercell_matrices": {"80 sites": [[-2, -2, 0], [-2, 0, 0], [0, 0, -2]]}}, "run_times": ["r²SCAN relaxation, force constants and local modes, in VASP, in the small cell (80 atoms): 1,093 s on 16 vCPUs (Intel Xeon).", "HSE06 relaxation and displacements, in VASP, in the small cell (80 atoms): 1,181 s on 16 vCPUs (AMD EPYC).", "PBEsol relaxation and displacements, in VASP, in the small cell (80 atoms): 255 s on 16 vCPUs (AMD EPYC).", "RPBE relaxation and displacements, in VASP, in the small cell (80 atoms): 187 s on 16 vCPUs (AMD EPYC).", "r²SCAN single point at another spin, in VASP, in the small cell (80 atoms): 202 s on 16 vCPUs (Intel Xeon)."]}